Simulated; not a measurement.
{"formula": "Na2BeBr4", "space_group": "Pnma", "property": "Bader charges", "method": {"name": "r²SCAN+rVV10, with Bader's analysis of the density", "program": "our DFT code", "known_error": "In our tests on over 100 crystals, our DFT code's and VASP's mean charges of an element differed by 0.01 e in the median, and by about 0.3 e at most, in perchlorates, where our DFT code's match a calculation with all the electrons."}, "notes": ["A Bader charge is not an oxidation state: in a salt it's usually smaller, and in an alloy it also counts how the atoms share the space.", "Our own script averages the atoms' charges, and gives any maximum of the density on a bond between two like atoms of a non-metal or metalloid to those atoms.", "The remaining notes are on the crystal's structure and ground state.", "The gap of a halide in r²SCAN+rVV10 is typically 25 to 35% too narrow, by our tests."], "structure": {"cell": {"a": 13.906, "b": 8.428, "c": 6.464}, "sites": [["Na", "4a", 0, 0, 0], ["Na", "4c", 0.2297, 0.25, 0.4781], ["Be", "4c", 0.4089, 0.25, 0.8982], ["Br", "4c", 0.0572, 0.25, 0.7253], ["Br", "4c", 0.4095, 0.25, 0.2346], ["Br", "8d", 0.166, 0.5408, 0.2701]], "relaxed_in": "r²SCAN+rVV10", "starting_structure": "a guess, made by putting other elements into another crystal's structure, and relaxing or resizing it with learned potentials"}, "values": {"mean_charges_e": {"Na": 0.88, "Be": 1.69, "Br": -0.86}, "mean_basin_volumes_Å3": {"Na": 9.6, "Be": 2.1, "Br": 41.5}}, "ground_state": {"method": "r²SCAN+rVV10", "program": "our DFT code", "energy_above_hull_meV_per_atom": 0, "magnetic_order": "none"}, "run_times": {"this_property": ["Our DFT code, r²SCAN+rVV10 single point with Bader charges (28 atoms, 48 k-points): 22 s on 16 vCPUs (Intel Xeon)."]}}